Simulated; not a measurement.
{"formula": "Rb2B2P2S9", "space_group": "Pmn2_1", "property": "band gap", "method": {"name": "HSE06, without phonons or spin–orbit coupling, but for the values that name the coupling", "program": "dft", "known_error": "In our tests on 150 semiconductors to which it gave 1 to 4 eV, HSE06 missed the measured gap by 0.3 eV on average, and was up to about 1 eV too narrow in ionic ones."}, "notes": ["Coordinates of k are in the reciprocal axes of the conventional cell."], "structure": {"cell": {"a": 6.407, "b": 11.864, "c": 9.356}, "sites": [["Rb", "2a", 0, 0.097, 0], ["Rb", "2a", 0, 0.5831, 0.3692], ["B", "4b", 0.2441, 0.7934, 0.0534], ["P", "2a", 0, 0.565, 0.9719], ["P", "2a", 0, 0.791, 0.7545], ["S", "2a", 0, 0.1525, 0.6447], ["S", "2a", 0, 0.4003, 0.9831], ["S", "2a", 0, 0.6116, 0.7539], ["S", "2a", 0, 0.8308, 0.5508], ["S", "2a", 0, 0.8472, 0.1566], ["S", "4b", 0.2362, 0.3705, 0.564], ["S", "4b", 0.2393, 0.1512, 0.3574]], "relaxed_in": "r²SCAN+rVV10", "starting_structure": "a guess, made by putting other elements into another crystal's structure, and relaxing or resizing it with learned potentials"}, "values": {"band_gap_eV": 3.51, "gap_type": "direct", "valence_top_at": "zone-boundary point k = (0, 0.5, 0)", "conduction_bottom_at": "zone-boundary point k = (0, 0.5, 0)", "least_direct_gap_eV": 3.51, "band_gap_with_spin_orbit_eV": 3.5}, "ground_state": {"method": "r²SCAN+rVV10", "program": "dft", "energy_above_hull_meV_per_atom": 0, "band_gap_eV": 2.77, "magnetic_order": "none"}, "notes_on_the_results": {"notes": ["The gap with spin–orbit coupling is HSE06's, less the 0.01 eV that the coupling takes from the gap in r²SCAN on this structure."]}, "run_times": {"this_property": ["HSE06 single point with band energies (30 atoms, 18 k-points, bands at 6 k-points): 25 s on 32 vCPUs (Intel Xeon).", "r²SCAN single point (30 atoms, 12 k-points): 22 s on 4 vCPUs (Intel Xeon).", "r²SCAN single point (30 atoms, 60 k-points): 19 s on 16 vCPUs (Intel Xeon).", "r²SCAN single point with band energies, 2 runs (30 atoms, 12 k-points): 12 s (bands at 13 k-points) and 22 s (bands at 54 k-points) on 16 vCPUs (Intel Xeon).", "r²SCAN+SOC single point with band energies (30 atoms, 12 k-points, with a search for the band edges over many further k-points): 5.4 min on 16 vCPUs (Intel Xeon).", "Together these used 1.9 vCPU-hours.", "Of these, the runs added for a study of the band edges with spin–orbit coupling (methods run: r²SCAN, r²SCAN+SOC) used 1.7 vCPU-hours.", "A calculation may also rest on runs that weren't added for it."]}}